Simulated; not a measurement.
{"property": "nucleation of a metal on a surface: a small cluster, flat against heaped", "metal": "Sn", "atoms": 4, "substrate": "bare AlN(10-10)", "series": ["Sn clusters on bare AlN(10-10), by the number of atoms", "Clusters of 4 atoms on bare AlN(10-10), by the metal", "Clusters of 4 Sn atoms, by the substrate"], "slab": "The slab was cut from the bulk crystal, with 4 bilayers and a bare, relaxed back. The lowest 2 are held. Its cell has 96 atoms.", "method": "Plane-wave PAW DFT, with a dipole correction, a 2×2 k-mesh and 0.03 eV of Gaussian smearing, from which the energies are extrapolated to none. r²SCAN+rVV10 (cutoff 510 eV) chose the structures. PBEsol (510 eV) and rev-vdW-DF2 (510 eV) relaxed those again wherever they give a value, with no wider search. All are on r²SCAN+rVV10's lattice. HSE06+D3(BJ) (510 eV) gives single points on r²SCAN+rVV10's structures. In the DFT code each final energy had a search for lower electronic states with collinear spins, which doesn't try every magnetic order. There is no spin–orbit, zero-point or thermal term, and no vibrations were calculated. The free atom is in each method's lowest state, which needn't be the real atom's.", "search": "The learned potentials PET-MAD-S v1.6.0 and PET-OMat-S v1.0.0 (with D3) and a third one relaxed 450 random, grown and altered starts, and any that split or came within 4.3 Å of its periodic image was dropped. r²SCAN+rVV10 at 450 eV on a 1×1 k-mesh shifted off Γ began to relax 18 of their low structures, and went on with 8, of which 3 had the full settings. A potential also chose some of the relaxations' steps, but every structure here ends on DFT's own forces (at most 0.06 eV/Å, or 0.08 in the other relaxed methods).", "definitions": "A cluster is heaped if an atom sits on top of others, or stands over 1.2 Å above one and clearly further from the slab, so an upright one counts. Any other is called flat, and can be tilted, puckered or even three-dimensional. Either may be a saddle. One under which a bond of the slab has parted counts apart, as reacted. Reactions, alloying and defects weren't searched for. But for their difference, the energies are of the lower of flat and heaped, and a positive binding is a gain.", "known_errors": "This method missed our own marks against measurements. In r²SCAN+rVV10, dimers' binding on metals had a median error of 47% (0.09 eV; always guessing the measured median gives 34%), too strong in 6 of 14, with the right sign in 10 of 11 changes over 0.1 eV. Lone atoms' binding, nearly all on metals, had a median error of 26% (0.53 eV; always guessing the measured median gives 15%), too strong in 21 of 26, with the right sign in 48 of 62 changes over 0.1 eV. Whether the flat cluster of six is the lower gave the observed wetting in 50 of 59 pairs, and wrongly said 'wets' in 9 and 'does not wet' in 0, while guessing that metals alone are wetted gets 50. No nitride, silica or passivated face was among these. A search of twice the effort from another seed, on 25 random pairs of this sort, ended over 0.1 eV lower for 8 of 129 structures and as much higher for 1 (by at most 1.2 eV, or 11% of that one's binding against free atoms). It found 6 forms that the first hadn't, and missed 3. With a denser mesh (and a metal one layer thicker) or a wider sheet, the binding per atom of 12 clusters of four against free atoms moved by at most 0.09 eV (2%). Heaped less flat moved by at most 0.11 eV (10% of its mean size), but for one case whose new search missed the lowest heap, by 2.0 eV.", "doubts": ["Some of these results are doubtful; see the notes after them."], "energies_eV": {"heaped less flat, for the whole cluster (positive if flat is lower)": {"r²SCAN+rVV10": 1.0, "PBEsol": 0.9, "rev-vdW-DF2": 0.99, "HSE06+D3(BJ)": 1.08}, "binding per atom, against lone adatoms": {"r²SCAN+rVV10": 0.62, "PBEsol": 0.57, "rev-vdW-DF2": 0.55, "HSE06+D3(BJ)": 0.66}, "binding of the last atom, against a lone adatom": {"r²SCAN+rVV10": 0.92, "PBEsol": 0.87, "rev-vdW-DF2": 0.84}, "binding per atom, against free atoms": {"r²SCAN+rVV10": 3.46, "PBEsol": 3.58, "rev-vdW-DF2": 3.4, "HSE06+D3(BJ)": 3.58}, "binding against two clusters, of 2 and 2 atoms": {"r²SCAN+rVV10": 1.24, "PBEsol": 1.35, "rev-vdW-DF2": 1.25, "HSE06+D3(BJ)": 1.35}}, "agreement_on_the_sign": {"heaped less flat, for the whole cluster (positive if flat is lower)": "all 4 methods agree", "binding per atom, against lone adatoms": "all 4 methods agree"}, "structures_in_r²SCAN+rVV10": {"surface_cell_ang": [[10.56, 0.0], [-4.69, 8.77]], "flat": {"shape": "a line", "raised_atoms": 0, "distances_between_neighbours_ang": [2.96, 3.02, 3.02], "each_atom's_nearest_in_the_slab_ang": ["N 2.25", "N 2.25", "N 2.25", "N 2.25"], "heights_over_the_clean_slab's_highest_atom_but_H_ang": [1.98, 2.08, 2.08, 1.98], "largest_move_of_a_slab_atom_but_H_ang": 0.33, "bader_charge_e": 0.2, "atoms'_Hirshfeld_moments_muB": [0.2, 0.3, -0.3, -0.2], "moment_of_the_cell_muB": 0.0, "highest_filled_and_lowest_empty_level_on_the_mesh_from_the_vacuum_eV": [-4.44, -3.79], "binding_within_the_cluster_lifted_off_and_frozen_eV": 5.82, "binding_of_that_frozen_cluster_to_the_slab_eV": 8.03, "distance_to_its_periodic_image_ang": 5.0, "atoms_from_its_middle_ang": ["Sn 1.29 0.72 -0.05", "Sn 3.98 2.09 0.05", "Sn -3.96 -2.14 0.05", "Sn -1.32 -0.67 -0.05"], "nearest_slab_atoms_ang": ["N -0.87 -1.64 -2.03", "N 1.85 -0.19 -2.03", "N -3.60 -3.09 -1.97", "N 4.57 1.27 -1.97", "Al -2.37 1.16 -2.01", "Al 0.35 2.62 -2.01", "Al -5.06 -0.35 -1.93", "Al 3.10 4.01 -1.93", "Al 0.18 -0.34 -2.90", "Al -2.56 -1.82 -2.88", "Al 2.94 1.11 -2.88", "Al -5.28 -3.33 -2.82", "Al 5.70 2.54 -2.82"]}, "heaped": {"shape": "three-dimensional", "raised_atoms": 1, "distances_between_neighbours_ang": [2.77, 2.8, 3.06, 3.23, 3.29, 3.5], "each_atom's_nearest_in_the_slab_ang": ["N 2.22", "N 2.25", "N 4.50", "Al 2.75"], "heights_over_the_clean_slab's_highest_atom_but_H_ang": [1.93, 2.2, 4.39, 2.52], "largest_move_of_a_slab_atom_but_H_ang": 0.25, "bader_charge_e": -0.05, "atoms'_Hirshfeld_moments_muB": [0.0, 0.0, 0.0, 0.0], "moment_of_the_cell_muB": 0.0, "highest_filled_and_lowest_empty_level_on_the_mesh_from_the_vacuum_eV": [-4.9, -3.63], "binding_within_the_cluster_lifted_off_and_frozen_eV": 7.95, "binding_of_that_frozen_cluster_to_the_slab_eV": 4.89, "distance_to_its_periodic_image_ang": 7.0, "atoms_from_its_middle_ang": ["Sn -1.75 0.48 -0.83", "Sn 1.68 1.15 -0.56", "Sn -0.50 0.05 1.63", "Sn 0.58 -1.68 -0.24"], "nearest_slab_atoms_ang": ["N -1.31 -0.51 -2.76", "N 1.40 0.95 -2.79", "Al -0.41 -2.16 -2.76", "Al -2.83 2.32 -2.78", "Al 2.24 -0.71 -2.75", "Al -0.24 0.76 -3.63", "Al -3.00 -0.73 -3.58", "Al 2.52 2.22 -3.58"]}}, "states_in_HSE06+D3(BJ)": {"flat": {"moment_of_the_cell_muB": 0.0, "highest_filled_and_lowest_empty_level_on_the_mesh_from_the_vacuum_eV": [-4.5, -3.61]}, "heaped": {"moment_of_the_cell_muB": 0.0, "highest_filled_and_lowest_empty_level_on_the_mesh_from_the_vacuum_eV": [-5.0, -3.37]}, "clean slab": {"band_edges_from_the_vacuum_on_a_2x2_mesh_through_Gamma_eV": [-6.3, -2.43]}, "D3's_part_of_heaped_less_flat_which_can_jump_with_coordination_eV": 0.35}, "lone_adatom": {"binding_against_the_free_atom_eV": {"r²SCAN+rVV10": 2.85, "PBEsol": 3.0, "rev-vdW-DF2": 2.85, "HSE06+D3(BJ)": 2.92}, "in_r²SCAN+rVV10": {"each_atom's_nearest_in_the_slab_ang": ["N 2.37, N 2.38"], "heights_over_the_clean_slab's_highest_atom_but_H_ang": [1.84], "largest_move_of_a_slab_atom_but_H_ang": 0.22, "bader_charge_e": 0.22, "atoms'_Hirshfeld_moments_muB": [0.0], "moment_of_the_cell_muB": 0.0, "highest_filled_and_lowest_empty_level_on_the_mesh_from_the_vacuum_eV": [-4.46, -3.0]}}, "free_atom's_unpaired_electrons": {"r²SCAN+rVV10": 2.0, "PBEsol": 2.0, "rev-vdW-DF2": 2.0, "HSE06+D3(BJ)": 2.0}, "clean_slab_in_r²SCAN+rVV10": {"band_edges_from_the_vacuum_on_a_2x2_mesh_through_Gamma_eV": [-5.83, -2.68]}, "other_runs": "Those of the lone adatom, the clean slab and the other references are in this pair's record of two atoms, and each smaller cluster's in its own.", "notes_on_the_results": {"doubts": ["The program questioned the state or energy of the flat cluster in HSE06+D3(BJ) (dispersion_reference_change), the free atom in PBEsol (fractionally_occupied_shell) and the free atom in rev-vdW-DF2 (fractionally_occupied_shell)."]}, "run_times": ["relaxations with a learned potential, and not DFT, 5 runs (100 atoms): 1 to 17 s each on one shared H100.", "search for a cluster's structures on the learned potential PET-MAD-S v1.6.0 (100 atoms): 515 s on 8 vCPUs (AMD EPYC).", "search for a cluster's structures on the learned potential PET-OMat-S v1.0.0 (100 atoms): 357 s on 8 vCPUs (AMD EPYC).", "r²SCAN+rVV10 points of a first look at a cluster, in the DFT code, 7 runs (100 atoms): 74 to 156 s each on 8 vCPUs (AMD EPYC 9755, Intel Xeon).", "r²SCAN+rVV10 points of a first look at a cluster (first steps chosen on PET-MAD-S v1.6.0, corrected to them), in the DFT code, 4 runs (100 atoms): 101 to 142 s each on 8 vCPUs (AMD EPYC 9755, Intel Xeon).", "r²SCAN+rVV10 points of a first look at a cluster (first steps chosen on PET-OMat-S v1.0.0, corrected to them), in the DFT code, 7 runs (100 atoms): 87 to 419 s each on 8 vCPUs (AMD EPYC 9755, Intel Xeon).", "r²SCAN+rVV10 points that relax a cluster, in the DFT code (100 atoms): 90 s on 8 vCPUs (Intel Xeon).", "r²SCAN+rVV10 points that relax a cluster (first steps chosen on PET-OMat-S v1.0.0, corrected to them), in the DFT code, 4 runs (100 atoms): 76 to 219 s each on 8 vCPUs (AMD EPYC, AMD EPYC 9755, Intel Xeon).", "r²SCAN+rVV10 points that relax a cluster (first steps chosen on PET-MAD-S v1.6.0, corrected to them), in the DFT code, 2 runs (100 atoms): 46 to 115 s each on 8 vCPUs (AMD EPYC, AMD EPYC 9755).", "r²SCAN+rVV10 points that relax a cluster, with the search for lower states, in the DFT code, 2 runs (100 atoms): 198 to 674 s each on 16 vCPUs (AMD EPYC 9755, Intel Xeon).", "r²SCAN+rVV10 points that relax a cluster, with the search for lower states (first steps chosen on PET-MAD-S v1.6.0, corrected to them), in the DFT code (100 atoms): 182 s on 16 vCPUs (Intel Xeon).", "PBEsol points that relax a cluster, with the search for lower states, in the DFT code (100 atoms): 178 s on 16 vCPUs (AMD EPYC).", "rev-vdW-DF2 points that relax a cluster, with the search for lower states, in the DFT code (100 atoms): 292 s on 16 vCPUs (Intel Xeon).", "HSE06+D3(BJ) single point of a cluster on its slab, with the search for lower states, in the DFT code, 2 runs (100 atoms): 936 to 2,849 s each on 32 vCPUs (AMD EPYC 9755, Intel Xeon).", "r²SCAN+rVV10 single points of a cluster lifted off its slab, with the search for lower states, in the DFT code, 2 runs (4 atoms): 128 to 138 s each on 8 vCPUs (AMD EPYC 9755, Intel Xeon).", "PBEsol points that relax a cluster, with the search for lower states (first steps chosen on PET-MAD-S v1.6.0, corrected to them), in the DFT code (100 atoms): 116 s on 16 vCPUs (Intel Xeon).", "rev-vdW-DF2 points that relax a cluster, with the search for lower states (first steps chosen on PET-MAD-S v1.6.0, corrected to them), in the DFT code (100 atoms): 112 s on 16 vCPUs (Intel Xeon)."]}